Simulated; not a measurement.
{"property": "segregation of a dopant, solute or vacancy to a planar fault", "host": "GaN", "host_structure": "zinc-blende", "fault": "intrinsic stacking fault on (1 1 1)", "guest": "Ca on a site of Ga, at a charge of −1", "series": ["Guests on sites of Ga at the intrinsic stacking fault on (1 1 1) in zinc-blende GaN"], "definition": "A segregation energy is that of the cell with the guest at a site, less that with it at the reference, 10.1 Å from the fault's middle. A negative one means that the fault binds the guest. The cell has a uniform background of opposite charge, and no free carriers. The record is for this charge alone, which needn't be the stable one. The fault is polar: in r²SCAN an electron's potential energy steps by +0.177 eV across it, as the height rises towards the cation face. So a negative guest lies 0.177 eV higher anywhere above the fault, until free carriers screen the step. Its energies are shifted to count from the crystal on the other side, with the repeated cell's own field taken out. Every method takes r²SCAN's step, so they agree more than they otherwise would.", "method": "r²SCAN, with plane waves and PAW, in a fixed periodic cell of 192 sites, in which the faults lie 21 Å apart and the guest 11.0 Å from its images. The learned potential PET-MAD, which knows no charge, relaxed 24 starts, with the guest or its neighbours pushed off each site. r²SCAN relaxed every atom, from each ideal site, shaken and without symmetry. The plane waves faded out smoothly about a cutoff of 510 eV, with Gaussian smearing of 0.01 eV, and energies are taken to zero width. The k-mesh was 2×2×1, shifted off Γ. The DFT code's search for lower electronic states ran on each final structure, and included magnetic ones. HSE06 and PBEsol repeated the main sites as single points on r²SCAN's structures, at 480 and 480 eV. The structures were scaled by 1.000 for PBEsol, which brings the pure host to that functional's own volume. There is no spin–orbit coupling, and no vibration or temperature. Neighbours are listed out to 2.38 Å, or to 1.22 times the nearest one's distance if that is more.", "known_errors": "No segregation energy has been checked against a measurement. Wider or longer cells moved ten guests' energies by 0.003 eV (3%) on average, and at most by 0.019. A search with about three times the starts, and harder shakes, changed one of 32 cases drawn at random by over 0.01 eV: an interstitial H, by 0.08. None of those guests had a lone pair.", "segregation_energy_on_the_site_nearest_the_fault's_middle_eV": {"r2SCAN": -0.062, "HSE06": -0.045, "PBEsol": -0.053}, "agreement": "The methods agree on the sign. They span 0.017, or 32% of their mean size.", "sites": [{"height_ang": 0.32, "segregation_energy_eV": {"r2SCAN": -0.062, "HSE06": -0.045, "PBEsol": -0.053}, "r2SCAN": {"without_the_guest": {"stacking": "hexagonal", "neighbours_ang": "4 N at 1.947", "bader_charge_e": 1.67}, "neighbours_ang": "3 N at 2.215, 1 N at 2.233", "move_off_the_site_ang": 0.05, "bader_charge_e": 1.44, "gap_on_a_mesh_that_misses_the_band_edges_eV": 2.75}}, {"height_ang": -2.27, "segregation_energy_eV": {"r2SCAN": -0.008, "HSE06": -0.009, "PBEsol": -0.007}, "r2SCAN": {"without_the_guest": {"stacking": "hexagonal", "neighbours_ang": "4 N at 1.948", "bader_charge_e": 1.66}, "neighbours_ang": "3 N at 2.211, 1 N at 2.220", "move_off_the_site_ang": 0.02, "bader_charge_e": 1.43, "gap_on_a_mesh_that_misses_the_band_edges_eV": 2.82}}, {"height_ang": 2.92, "segregation_energy_eV": {"r2SCAN": 0.009}, "r2SCAN": {"without_the_guest": {"stacking": "cubic", "neighbours_ang": "4 N at 1.947", "bader_charge_e": 1.66}, "neighbours_ang": "3 N at 2.215, 1 N at 2.237", "move_off_the_site_ang": 0.04, "bader_charge_e": 1.44, "gap_on_a_mesh_that_misses_the_band_edges_eV": 2.69}}, {"height_ang": -4.87, "segregation_energy_eV": {"r2SCAN": -0.027}, "r2SCAN": {"without_the_guest": {"stacking": "cubic", "neighbours_ang": "4 N at 1.948", "bader_charge_e": 1.66}, "neighbours_ang": "3 N at 2.211, 1 N at 2.224", "move_off_the_site_ang": 0.03, "bader_charge_e": 1.43, "gap_on_a_mesh_that_misses_the_band_edges_eV": 2.84}}, {"height_ang": 8.11, "segregation_energy_eV": {"r2SCAN": 0.178}, "r2SCAN": {"without_the_guest": {"stacking": "cubic", "neighbours_ang": "4 N at 1.948", "bader_charge_e": 1.66}, "neighbours_ang": "3 N at 2.210, 1 N at 2.219", "move_off_the_site_ang": 0.01, "bader_charge_e": 1.43, "gap_on_a_mesh_that_misses_the_band_edges_eV": 2.74}}, {"height_ang": -10.06, "role": "the reference", "stands_at_eV": 0.0, "r2SCAN": {"without_the_guest": {"stacking": "cubic", "neighbours_ang": "4 N at 1.948", "bader_charge_e": 1.66}, "neighbours_ang": "3 N at 2.210, 1 N at 2.219", "move_off_the_site_ang": 0.01, "bader_charge_e": 1.43, "gap_on_a_mesh_that_misses_the_band_edges_eV": 2.8}}], "clean_fault_r2SCAN": {"energy_mJ_per_m2": -52.3, "expansion_along_the_normal_ang": -0.007, "volume_for_each_site_ang3": 11.38}, "perfect_crystal_r2SCAN": {"space_group": "F-43m (216)", "unstrained_cell_to_which_the_indices_refer": {"a_ang": 4.499, "b_ang": 4.499, "c_ang": 4.499, "alpha": 90.0, "beta": 90.0, "gamma": 90.0}, "bulk_modulus_at_fixed_shape_and_sites_GPa": 196, "unstrained_gap_eV": 2.18}, "structures_r2SCAN": {"about": "The atoms are those nearest the guest, in Å from it, with z along the fault's normal.", "cell_ang": [[9.543, -5.51, 0.0], [0.0, 11.019, 0.0], [0.0, 0.0, 20.771]], "at_a_height_of_0.32_ang": ["Ca 0.000 0.000 0.000", "N -1.823 -1.052 -0.690", "N 0.000 2.105 -0.690", "N 1.823 -1.052 -0.690", "N 0.000 0.000 2.233", "N 0.000 0.000 -3.154", "Ga -1.635 -0.944 -2.562", "Ga 0.000 1.888 -2.562", "Ga 1.635 -0.944 -2.562", "Ga 1.590 2.804 0.039", "Ga 3.223 -0.025 0.039", "Ga 1.633 -2.779 0.039", "Ga -1.590 2.804 0.039", "Ga -1.633 -2.779 0.039", "Ga -3.223 -0.025 0.039", "Ga -1.592 -0.919 2.683", "Ga 0.000 1.838 2.683", "Ga 1.592 -0.919 2.683"], "at_the_reference": ["Ca 0.000 0.000 0.000", "N 1.799 1.039 -0.753", "N 0.000 -2.078 -0.753", "N -1.800 1.039 -0.753", "N 0.000 0.000 2.219", "Ga 1.628 2.775 -0.028", "Ga 3.217 0.022 -0.028", "Ga -1.596 -0.922 2.637", "Ga -1.590 -2.797 -0.028", "Ga 1.596 -0.922 2.637", "Ga 1.590 -2.797 -0.028", "Ga -3.217 0.022 -0.028", "Ga 0.000 1.843 2.637", "Ga -1.628 2.775 -0.028", "Ga 1.628 0.940 -2.633", "Ga 0.000 -1.880 -2.633", "Ga -1.628 0.940 -2.633"]}, "run_times": ["r²SCAN relaxation of the perfect crystal, in the DFT code (2 atoms): 8 s on 8 vCPUs (AMD EPYC).", "r²SCAN relaxation of a fault, with single points of it and of the perfect crystal, in the DFT code, 2 runs (16 to 34 atoms): 32 to 112 s each on 16 vCPUs (AMD EPYC).", "a search of a guest's sites and forms on the learned potential PET-MAD (192 atoms): 97 s on 16 vCPUs (Intel Xeon).", "r²SCAN runs of the wide cell without a guest, in the DFT code, 2 runs (192 atoms): 23 to 72 s each on 16 vCPUs (AMD EPYC, Intel Xeon).", "r²SCAN relaxation and single point of a guest at one site, in the DFT code, 6 runs (192 atoms): 307 to 985 s each on 16 vCPUs (AMD EPYC, Intel Xeon).", "HSE06 single points on r²SCAN's structures, in the DFT code (192 atoms): 52 s on one H100.", "PBEsol search for the perfect crystal's volume, in the DFT code (2 atoms): 4 s on 8 vCPUs (AMD EPYC).", "PBEsol single points on r²SCAN's structures, in the DFT code, 3 runs (192 atoms): 196 to 209 s each on 16 vCPUs (AMD EPYC 9755, Intel Xeon)."]}